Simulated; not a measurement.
{"series": "The cleavage of fcc crystals on (1 1 1), with O between sites, 1 in 4 cells", "what_changes": "the crystal", "about": "These values are gathered from the members' own records, and the series may have further members that aren't given here. A pair of members is compared in the methods that have both. The methods disagree on it if two put it in opposite orders, each by more than any stated margin, and it's otherwise too close to tell if one is within that margin. Signs are counted likewise. A percentage is null where the mean size is within the margin. Agreement between methods doesn't show that they're right.", "quantities": [{"quantity": "the change in the relaxed work of separation, in eV for each guest", "methods_and_checks": ["The work of separation is the energy to part the crystal at a cut, per unit area, and so is the sum of the two new faces' energies. The rigid one moves the two sides apart with no atom relaxed, and the traction is its slope with the opening. The relaxed work's change for each guest is the guest's energy on the new face less that in the crystal, which is the segregation energy in Rice and Wang's theory of embrittlement. A negative one weakens the crystal. The number of guests is fixed, as in a fast fracture, and every cell is neutral. r²SCAN relaxed a member in VASP 6.6.1 (a patched build), and any other functional is a single point on its structures, strained to its own lattice but for HSE06 and r²SCAN+rVV10. Values of this sort haven't been checked against measurements."], "members": [{"member": "Al", "r2SCAN": -1.1, "PBEsol": -0.94, "RPBE": -1.05, "r2SCAN+rVV10": -1.06}, {"member": "Cu", "r2SCAN": -1.92, "PBEsol": -2.03, "RPBE": -1.82, "r2SCAN+rVV10": -1.93}, {"member": "Rh", "note": "From either of two starts, a single point for PBEsol's value kept under half the moments of the state that it repeats, so it may be another magnetic state's. From either of two starts, a single point for RPBE's value kept under half the moments of the state that it repeats, so it may be another magnetic state's. r²SCAN gave the host's atoms at the faces moments of up to 0.66 μB, though the crystal isn't a magnet. It tends to overstate metals' magnetism.", "r2SCAN": -3.2, "PBEsol": -3.51, "RPBE": -3.21, "r2SCAN+rVV10": -3.25}, {"member": "Ir", "r2SCAN": -4.09, "PBEsol": -4.35, "RPBE": -4.14, "r2SCAN+rVV10": -4.14}], "agreement": {"margin": 0.03, "all methods": {"on_each_member's_sign": {"agree": 4, "disagree": 0}, "on_each_pair's_order": {"agree": 6, "disagree": 0}}, "PBEsol against r2SCAN": {"on_each_member's_sign": {"agree": 4, "disagree": 0}, "on_each_pair's_order": {"agree": 6, "disagree": 0}, "mean_difference": -0.13, "mean_absolute_difference_as_percent_of_the_mean_size": 8.1, "mean_absolute_difference_in_changes_between_members_as_percent_of_their_mean_size": 15.2}, "RPBE against r2SCAN": {"on_each_member's_sign": {"agree": 4, "disagree": 0}, "on_each_pair's_order": {"agree": 6, "disagree": 0}, "mean_difference": 0.0225, "mean_absolute_difference_as_percent_of_the_mean_size": 2.0, "mean_absolute_difference_in_changes_between_members_as_percent_of_their_mean_size": 5.0}, "r2SCAN+rVV10 against r2SCAN": {"on_each_member's_sign": {"agree": 4, "disagree": 0}, "on_each_pair's_order": {"agree": 6, "disagree": 0}, "mean_difference": -0.0175, "mean_absolute_difference_as_percent_of_the_mean_size": 1.5, "mean_absolute_difference_in_changes_between_members_as_percent_of_their_mean_size": 3.0}}}, {"quantity": "the change in the peak of the rigid traction, in per cent", "methods_and_checks": ["The work of separation is the energy to part the crystal at a cut, per unit area, and so is the sum of the two new faces' energies. The rigid one moves the two sides apart with no atom relaxed, and the traction is its slope with the opening. The relaxed work's change for each guest is the guest's energy on the new face less that in the crystal, which is the segregation energy in Rice and Wang's theory of embrittlement. A negative one weakens the crystal. The number of guests is fixed, as in a fast fracture, and every cell is neutral. r²SCAN relaxed a member in VASP 6.6.1 (a patched build), and any other functional is a single point on its structures, strained to its own lattice but for HSE06 and r²SCAN+rVV10. Values of this sort haven't been checked against measurements."], "members": [{"member": "Al", "r2SCAN": -24.0, "PBEsol": -16.0, "RPBE": -22.9, "r2SCAN+rVV10": -22.2}, {"member": "Cu", "r2SCAN": -29.8, "PBEsol": -29.3, "RPBE": -33.9, "r2SCAN+rVV10": -27.2}, {"member": "Rh", "note": "From either of two starts, a single point for PBEsol's value kept under half the moments of the state that it repeats, so it may be another magnetic state's. From either of two starts, a single point for RPBE's value kept under half the moments of the state that it repeats, so it may be another magnetic state's. r²SCAN gave the host's atoms at the faces moments of up to 0.66 μB, though the crystal isn't a magnet. It tends to overstate metals' magnetism.", "r2SCAN": -23.1, "PBEsol": -23.0, "RPBE": -27.7, "r2SCAN+rVV10": -21.5}, {"member": "Ir", "r2SCAN": -29.8, "PBEsol": -29.1, "RPBE": -34.0, "r2SCAN+rVV10": -27.8}], "agreement": {"margin": 1.0, "all methods": {"on_each_member's_sign": {"agree": 4, "disagree": 0}, "on_each_pair's_order": {"agree": 4, "disagree": 0, "too_close_to_tell": 2}}, "PBEsol against r2SCAN": {"on_each_member's_sign": {"agree": 4, "disagree": 0}, "on_each_pair's_order": {"agree": 4, "disagree": 0, "too_close_to_tell": 2}, "mean_difference": 2.33, "mean_absolute_difference_as_percent_of_the_mean_size": 8.7, "mean_absolute_difference_in_changes_between_members_as_percent_of_their_mean_size": 92.3}, "RPBE against r2SCAN": {"on_each_member's_sign": {"agree": 4, "disagree": 0}, "on_each_pair's_order": {"agree": 4, "disagree": 0, "too_close_to_tell": 2}, "mean_difference": -2.95, "mean_absolute_difference_as_percent_of_the_mean_size": 13.1, "mean_absolute_difference_in_changes_between_members_as_percent_of_their_mean_size": 66.4}, "r2SCAN+rVV10 against r2SCAN": {"on_each_member's_sign": {"agree": 4, "disagree": 0}, "on_each_pair's_order": {"agree": 4, "disagree": 0, "too_close_to_tell": 2}, "mean_difference": 2.0, "mean_absolute_difference_as_percent_of_the_mean_size": 7.5, "mean_absolute_difference_in_changes_between_members_as_percent_of_their_mean_size": 12.4}}}]}